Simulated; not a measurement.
{"property": "how strain changes a point defect's energies", "host": "zinc-blende GaP", "formula": "GaP", "defect": "P on a site of Ga", "symbol": "P_Ga", "method": "Plane-wave PAW DFT, in a supercell of 256 sites with one k-point away from Γ, Gaussian smearing of 0.01 eV and no symmetry, at 0 K and without vibrations, dispersion or spin–orbit coupling. Each charge starts from its own lowest site, structure and spin, which a search of many sites, rebonded shapes and random moves had found in r²SCAN and HSE06, without strain. Other low shapes or spins were tried again here, and any that came lower was taken. HSE06 relaxed the atoms to 0.005 eV/Å without strain, and to 0.01 at each strain of the series. DD-r²SCAN and r²SCAN each moved the atoms again, without strain. Each method has its own lattice and elastic constants, and its cutoff's middle is 390 eV in HSE06, 450 eV in DD-r²SCAN and 450 eV in r²SCAN. DD-r²SCAN is a dielectric-dependent global hybrid on r²SCAN, whose 10.7% of exact exchange is the inverse of r²SCAN's optical permittivity. G₀W₀ gives only the slope of the host's gap, on r²SCAN's orbitals and lattice and among 6×6×6 k-points. Each relaxed cell was searched for lower electronic states, with an open shell's net spin held. A strained one starts from the unstrained structure and magnetic order, so another form may come lower under strain. Dipoles come from the stress less the perfect supercell's, averaged over the defect's own symmetry. Charged formation energies have Kumagai and Oba's correction, with r²SCAN's static permittivity and its slope in the strain. Their dipoles take the band edge's own slope, in place of the program's estimated offset.", "known_error": "Against measurements, and as a share of their mean size, HSE06 missed the volumes of 12 dopants in Si, Ge, GaAs and diamond by 20% on average, the pressure shifts of 16 levels in Si, Ge, GaAs and InP by 19%, and the traceless dipoles of 6 defects in Si and diamond by 26%, with every clear sign right. Most of those levels' shifts are largely the band's own. No other host was checked, and so no oxide or nitride.", "definitions": "Strain and stress are positive in tension. The conventional cell's a lies along x and its b in the plane of x and y, and tensors are listed as xx, yy, zz, yz, xz and xy. The elastic dipole is minus the formation energy's slope in the strain, with the atoms' chemical potentials fixed. The relaxation volume is that energy's slope in the pressure, where 1 Å³ is 6.24 meV/GPa. It's the crystal's change of volume at a fixed number of sites. An atom's listed neighbours are only its nearest, and may leave out bonds that are over about a tenth longer. A charged defect's values depend on where its electrons go, and have the Fermi level tied to the valence band's top unless they name the conduction band. Where a strain splits either edge, dipoles and slopes take its mean, while the series takes the highest valence state and the lowest conduction one. Under biaxial strain the crystal is a film on the named plane with a free face, and under uniaxial stress a bar along the named direction with free sides, both by linear elasticity. Slopes are for the printed orientation under each equivalent plane or direction. The series takes at each sign the one that lowers the energy most, as if the defect could turn. Each charge is oriented and turned by itself, so the difference of two charges' printed slopes needn't be a level's.", "notes": ["By the search it can also take the charge -1, at which it wasn't strained."], "host_crystal": {"space_group": "F-43m", "a_b_c_Å": {"HSE06": [5.465, 5.465, 5.465], "DD-r²SCAN": [5.444, 5.444, 5.444], "r²SCAN": [5.452, 5.452, 5.452]}, "volume_per_atom_Å3": {"HSE06": 20.4, "DD-r²SCAN": 20.17, "r²SCAN": 20.26}, "bulk_modulus_GPa": {"HSE06": 88, "DD-r²SCAN": 91, "r²SCAN": 88}, "elastic_constants_in_HSE06_GPa": {"C11": 142, "C12": 61, "C44": 72}, "band_gap_eV": {"HSE06": 2.27, "DD-r²SCAN": 2.35, "r²SCAN": 1.85}, "gap_under_pressure_meV_per_GPa": {"HSE06": -20.1, "DD-r²SCAN": -17.8, "r²SCAN": -19.1, "G₀W₀": -13.3}, "dipole_to_add_per_unit_charge_for_the_conduction_band_in_HSE06_eV": [-1.8, -1.8, -1.8, 0.0, 0.0, 0.0]}, "states": [{"charge": 2, "net_spin_μB": 0, "structure_in_HSE06": {"point_group_within_0.04_Å": "-43m", "in_words": "One P has 4 P at 2.24 Å, and lies on a site of Ga, which in the perfect crystal has 4 neighbours at a mean 2.37 Å.", "nearest_atoms_Å": ["P 0.00 0.00 0.00", "P -1.30 -1.30 -1.30", "P 1.30 1.30 -1.30", "P 1.30 -1.30 1.30", "P -1.30 1.30 1.29"]}, "Bader_charges_and_volumes_in_HSE06": "P -0.02 e and 18.2 Å³; the perfect host's Ga +0.97 e and 14.6 Å³; the perfect host's P -0.97 e and 26.2 Å³", "elastic_dipole_eV": {"HSE06": [-1.1, -1.1, -1.1, 0.0, 0.0, 0.0], "DD-r²SCAN": [-1.0, -1.0, -1.0, 0.0, 0.0, 0.0], "r²SCAN": [-0.6, -0.6, -0.6, 0.0, 0.0, 0.0]}, "relaxation_volume_Å3": {"HSE06": -2.0, "DD-r²SCAN": -1.7, "r²SCAN": -1.2}, "relaxation_volume_with_the_Fermi_level_at_the_conduction_band_Å3": {"HSE06": -8.4, "DD-r²SCAN": -7.4, "r²SCAN": -7.3}, "slopes_of_the_formation_energy": {"meV_per_%_of_biaxial_strain": {"(0 0 1), (0 1 0), (1 0 0)": {"HSE06": 12, "DD-r²SCAN": 11, "r²SCAN": 7}}, "meV_per_%_of_strain_under_uniaxial_stress": {"[1 1 0], [1 -1 0], [1 0 -1], [0 1 1], [0 1 -1], [1 0 1]": {"HSE06": 6, "DD-r²SCAN": 5, "r²SCAN": 4}}}}, {"charge": 1, "net_spin_μB": 1, "structure_in_HSE06": {"point_group_within_0.04_Å": "3m", "in_words": "One P has 3 P at 2.25 Å and 1 P at 2.59 Å, and lies on a site of Ga, which in the perfect crystal has 4 neighbours at a mean 2.37 Å. The largest moments, in μB, are 0.35 on P and 0.17 on P.", "nearest_atoms_Å": ["P 0.00 0.00 0.00", "P 1.30 1.30 -1.30", "P -1.30 1.30 1.30", "P -1.30 -1.30 -1.30", "P 1.50 -1.50 1.50"]}, "Bader_charges_and_volumes_in_HSE06": "P +0.06 e and 19.3 Å³", "elastic_dipole_eV": {"HSE06": [0.1, 0.1, 0.1, -3.0, 3.0, -3.0], "DD-r²SCAN": [0.3, 0.3, 0.3, -3.2, 3.2, -3.2], "r²SCAN": [0.5, 0.5, 0.5, -2.7, 2.7, -2.7]}, "relaxation_volume_Å3": {"HSE06": 0.1, "DD-r²SCAN": 0.5, "r²SCAN": 0.8}, "relaxation_volume_with_the_Fermi_level_at_the_conduction_band_Å3": {"HSE06": -3.1, "DD-r²SCAN": -2.3, "r²SCAN": -2.2}, "slopes_of_the_formation_energy": {"meV_per_%_of_biaxial_strain": {"(0 0 1), (0 1 0), (1 0 0)": {"HSE06": -1, "DD-r²SCAN": -4, "r²SCAN": -5}}, "meV_per_%_of_strain_under_uniaxial_stress": {"[1 1 0], [1 0 -1], [0 1 1]": {"HSE06": 31, "DD-r²SCAN": 31, "r²SCAN": 25}, "[1 -1 0], [0 1 -1], [1 0 1]": {"HSE06": -31, "DD-r²SCAN": -34, "r²SCAN": -30}}}}, {"charge": 0, "net_spin_μB": 0, "structure_in_HSE06": {"point_group_within_0.04_Å": "3m", "in_words": "One P lies between the sites, with 3 P at 2.22 Å. A site of Ga, which in the perfect crystal has 4 neighbours at a mean 2.37 Å, is empty, with 4 P at 2.21 to 2.33 Å from its middle.", "nearest_atoms_Å": ["P 0.35 0.35 0.35", "P -1.63 -1.63 -1.63", "P 1.01 1.01 -1.66", "P 1.01 -1.66 1.01", "P -1.66 1.01 1.01"]}, "Bader_charges_and_volumes_in_HSE06": "P -0.04 e and 18.5 Å³", "elastic_dipole_eV": {"HSE06": [-0.9, -0.9, -0.9, 3.1, 3.1, 3.1], "DD-r²SCAN": [-0.5, -0.5, -0.5, 3.2, 3.2, 3.2], "r²SCAN": [-0.3, -0.3, -0.3, 3.1, 3.1, 3.1]}, "relaxation_volume_Å3": {"HSE06": -1.6, "DD-r²SCAN": -0.8, "r²SCAN": -0.6}, "slopes_of_the_formation_energy": {"meV_per_%_of_biaxial_strain": {"(0 0 1), (0 1 0), (1 0 0)": {"HSE06": 10, "DD-r²SCAN": 5, "r²SCAN": 4}}, "meV_per_%_of_strain_under_uniaxial_stress": {"[1 1 0], [0 1 1], [1 0 1]": {"HSE06": -27, "DD-r²SCAN": -30, "r²SCAN": -30}, "[1 -1 0], [1 0 -1], [0 1 -1]": {"HSE06": 36, "DD-r²SCAN": 35, "r²SCAN": 33}}}}], "levels": [{"transition": "(+2/+1)", "above_the_valence_band_eV": {"HSE06": 1.1, "DD-r²SCAN": 1.06, "r²SCAN": 0.76}, "growth_of_its_distance_from_the_valence_band_meV_per_GPa": {"HSE06": 13, "DD-r²SCAN": 14, "r²SCAN": 13}, "growth_of_its_distance_from_the_conduction_band_meV_per_GPa": {"HSE06": -33, "DD-r²SCAN": -32, "r²SCAN": -32}}, {"transition": "(+1/0)", "above_the_valence_band_eV": {"HSE06": 1.22, "DD-r²SCAN": 1.27, "r²SCAN": 1.0}, "growth_of_its_distance_from_the_valence_band_meV_per_GPa": {"HSE06": -11, "DD-r²SCAN": -8, "r²SCAN": -9}, "growth_of_its_distance_from_the_conduction_band_meV_per_GPa": {"HSE06": -10, "DD-r²SCAN": -9, "r²SCAN": -10}}], "agreement_of_the_methods": "Each of the defect's volumes and slopes has 3 methods. Of the 15 that aren't close to zero, they agree on every sign, and their range is a median 18% of the largest size. They agree on the order of the charges' volumes.", "series_in_HSE06": {"hydrostatic_pressure": {"volume_change_%": [-1.5, 0.0, 1.5], "pressure_GPa": [1.36, 0.0, -1.27], "band_gap_eV": [2.246, 2.271, 2.295], "charge_+2": {"change_in_formation_energy_meV": [-18, 0, 16], "the_same_at_the_conduction_band_meV": [-68, 0, 64], "mean_distance_from_P_to_its_4_nearest_P_Å": [2.234, 2.244, 2.254]}, "charge_+1": {"change_in_formation_energy_meV": [-1, 0, -2], "the_same_at_the_conduction_band_meV": [-26, 0, 22], "mean_distance_from_P_to_its_3_nearest_P_Å": [2.243, 2.252, 2.263]}, "charge_0": {"change_in_formation_energy_meV": [-16, 0, 10], "mean_distance_from_P_to_its_3_nearest_P_Å": [2.213, 2.222, 2.231]}, "(+2/+1)_above_the_valence_band_eV": [1.114, 1.097, 1.079], "(+1/0)_above_the_valence_band_eV": [1.206, 1.221, 1.233]}, "biaxial_strain_on_(0 0 1)_unless_another_is_named": {"strain_%": [-2.0, -1.0, 0.0, 1.0, 2.0], "stress_GPa": [-3.21, -1.55, 0.0, 1.46, 2.82], "volume_change_per_unit_strain": 1.14, "band_gap_eV": [2.046, 2.16, 2.271, 2.114, 1.959], "rise_of_the_valence_top_beyond_its_mean_slope_meV": [81, 38, 0, 71, 139], "what_spin–orbit_coupling_would_add_to_that_rise_meV": [0, 0, 0, -18, -24], "charge_+2": {"change_in_formation_energy_meV": [128, 62, 0, 152, 292], "the_same_at_the_conduction_band_meV": [-321, -160, 0, -162, -332], "mean_distance_from_P_to_its_4_nearest_P_Å": [2.229, 2.237, 2.244, 2.252, 2.259]}, "charge_+1": {"change_in_formation_energy_meV": [52, 32, 0, 63, 111], "the_same_at_the_conduction_band_meV": [-173, -79, 0, -94, -201], "mean_distance_from_P_to_its_3_nearest_P_Å": [2.239, 2.246, 2.252, 2.261, 2.27]}, "charge_0": {"change_in_formation_energy_meV": [-36, -14, 0, 6, 5], "mean_distance_from_P_to_its_3_nearest_P_Å": [2.208, 2.215, 2.222, 2.229, 2.236]}, "(+2/+1)_above_the_valence_band_eV": [1.02, 1.066, 1.097, 1.008, 0.915], "(+1/0)_above_the_valence_band_eV": [1.132, 1.175, 1.221, 1.163, 1.114]}, "uniaxial_stress_along_[1 1 0]_unless_another_is_named": {"strain_%": [-1.0, 0.0, 1.0], "stress_GPa": [-1.5, 0.0, 1.44], "volume_change_per_unit_strain": 0.56, "band_gap_eV": [2.175, 2.271, 2.183], "rise_of_the_valence_top_beyond_its_mean_slope_meV": [60, 0, 34], "what_spin–orbit_coupling_would_add_to_that_rise_meV": [-17, 0, -6], "charge_+2": {"change_in_formation_energy_meV": [113, 0, 73], "the_same_at_the_conduction_band_meV": [-79, 0, -103], "mean_distance_from_P_to_its_4_nearest_P_Å": [2.241, 2.244, 2.248]}, "charge_+1": {"direction": ["[1 1 0]", null, "[1 -1 0]"], "change_in_formation_energy_meV": [28, 0, -4], "the_same_at_the_conduction_band_meV": [-68, 0, -92], "mean_distance_from_P_to_its_3_nearest_P_Å": [2.244, 2.252, 2.253]}, "charge_0": {"direction": ["[1 -1 0]", null, "[1 1 0]"], "change_in_formation_energy_meV": [-38, 0, -30], "mean_distance_from_P_to_its_3_nearest_P_Å": [2.216, 2.222, 2.223]}, "(+2/+1)_above_the_valence_band_eV": [1.011, 1.097, 1.019], "(+1/0)_above_the_valence_band_eV": [1.155, 1.221, 1.195]}}, "run_times": ["HSE06 relaxation and search for lower states of the perfect supercell, in the DFT code (256 atoms): 56 s on one H200.", "HSE06 relaxation and search for lower states, in the DFT code, 3 runs (256 atoms): 53 to 61 s each on one H200.", "HSE06 relaxations and searches for lower states under strain of the perfect supercell, in the DFT code, 3 runs (256 atoms): 96 to 100 s each on one H200.", "HSE06 relaxations and searches for lower states under strain of the perfect supercell, in the DFT code (256 atoms): 179 s on one H100.", "HSE06 relaxations and searches for lower states under strain, in the DFT code, 3 runs (256 atoms): 386 to 441 s each on one H200.", "r²SCAN relaxation and search for lower states of the perfect supercell, in the DFT code (256 atoms): 176 s on 32 vCPUs (AMD EPYC).", "r²SCAN relaxation, in the DFT code, 2 runs (256 atoms): 397 to 681 s each on 16 vCPUs (Intel Xeon).", "DD-r²SCAN relaxation and search for lower states of the perfect supercell, in the DFT code (256 atoms): 72 s on one H100.", "DD-r²SCAN relaxation and search for lower states, in the DFT code, 3 runs (256 atoms): 77 to 89 s each on one H200.", "r²SCAN relaxation and search for lower states, in the DFT code, 3 runs (256 atoms): 332 to 463 s each on 32 vCPUs (AMD EPYC, Intel Xeon)."]}